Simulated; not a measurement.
{"formula": "Fe15Si", "space_group": "Pm-3m", "property": "magnetocrystalline anisotropy and orbital moments", "method": {"name": "r²SCAN with spin–orbit coupling, by second variation with a local stand-in for r²SCAN's exchange–correlation kernel in the spins' response", "program": "dft", "known_error": "We haven't tested its orbital moments against measurements."}, "notes": ["Orbital moments are means over a site's atoms, within atomic spheres, in second variation, and positive where parallel to the atom's spin.", "The finest k-mesh has 256 points, with 109 empty bands and a smearing of 0.1 eV.", "An element's sites are numbered as they come in the structure.", "The remaining notes are on the crystal's structure and ground state.", "r²SCAN can give a metal moments that are too large, or that the real one lacks, and can choose the wrong order."], "structure": {"cell": {"a": 5.711}, "sites": [["Fe", "1a", 0, 0, 0], ["Fe", "3c", 0, 0.5, 0.5], ["Fe", "3d", 0.5, 0, 0], ["Fe", "8g", 0.2501, 0.2501, 0.2501], ["Si", "1b", 0.5, 0.5, 0.5]], "relaxed_in": "r²SCAN", "starting_structure": "a guess, made by putting other elements into another crystal's structure, and relaxing or resizing it with learned potentials"}, "values": {"anisotropy_constant_MJ_per_m3": null, "spin_magnetisation_T": 2.44, "orbital_moments_μB": {"spins along a": {"Fe1": 0.042, "Fe2": 0.037, "Fe3": 0.04, "Fe4": 0.041, "Si": 0.003}}}, "ground_state": {"method": "r²SCAN", "program": "dft", "energy_above_hull_meV_per_atom": 0, "magnetic_order": "ferromagnetic"}, "notes_on_the_results": {"notes": ["Spin–orbit coupling is added to the collinear state by second variation. In r²SCAN the spin moments within atomic spheres are Fe1 2.78, Fe2 2.71, Fe3 2.85, Fe4 2.71, Si −0.13 μB.", "The crystal and its order are cubic, so to second order in the coupling no direction is favoured. The fourth-order constant that is left isn't calculated. In a metal it is usually some hundredths of a MJ/m³, but can be much more where an atom has a large orbital moment."]}, "run_times": {"this_property": ["r²SCAN single point with force-theorem magnetic anisotropy (16 atoms, 256 k-points, spin-polarised): 40 s on 16 vCPUs (AMD EPYC)."]}}